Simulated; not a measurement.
{"reaction": "Mo((CH3)3CN)2Cl2 + H → Mo(CH3C(CH2)(CH3)N)((CH3)3CN)Cl2 + H2", "what": "Abstraction in the gas: H takes H from C.", "abbreviations": {"(CH3)3CN": "tert-butylimido, bound by N"}, "about": "One reaction of two uncharged molecules in the gas. The first is a precursor for atomic layer or chemical vapour deposition, a fragment of one or the product of its earlier exchanges, and the other a co-reactant, etchant, by-product or radical that it may meet. Such reactions run where doses overlap, and are only analogues of those on a surface. The reaction was listed by rule, so the same pair may react faster in another way, and its molecules may never have been made. Each is taken as a monomer, though some, such as BH3 and many of Al's, dimerise. Formulas show which atoms are joined, and no multiple bonds.", "method": {"program": "PySCF 2.15.1, in Gaussian basis sets with density fitting. Elements beyond Kr have scalar-relativistic core potentials, and lighter ones no relativity.", "search": "The learned potential OrbMol-v2 searched each molecule's shapes, conformers and spins. It sought the path from random guesses with the bonds half made, and by drawing the free molecules together, and followed each saddle down on both sides. Isomers of one complex are taken to interconvert freely.", "structures": "The lowest few forms of each molecule and the lowest path's saddles were relaxed in ωB97X-D3(BJ), in def2-TZVP with def2-SVP on C and H. So were that path's intermediates, and the reactants' complex and the deepest one where the potential binds them by over 34 kJ/mol, in one whole spin. That functional also gave the harmonic vibrations (by finite differences), the dipoles, the Mayer bond orders and the Hirshfeld charges, whose free atoms are spherical, spin-restricted Hartree–Fock ones.", "energies": "Single points on those structures in def2-TZVPD, with no counterpoise correction. ωB97M-V is the main method, and each molecule has the spin that is lowest in it. Open shells are unrestricted, and so is a singlet saddle, pair's complex or molecule with a partly filled d shell, where ωB97X-D3(BJ) finds that lower. Those states were tested for stability only in that functional, from which the others start. The d⁰ molecules of Cr, Ru and Os were tested too, unless a doubt says otherwise, but are taken as open shells only where all four functionals prefer that by 8 kJ/mol or more, since exact exchange favours it. Other singlet molecules are restricted and untested. r²SCAN has no exact exchange, and usually puts barriers too low. Spin–orbit coupling is left out, but for the levels of free O, OH and halogen atoms, which are from separate first-order PBE0 runs in our DFT code.", "thermal_terms": "Ideal gases at 1 bar, of rigid rotors with unscaled harmonic vibrations, each in one conformer. The entropy of modes under about 100 cm⁻¹ is damped by Grimme's formula. All the methods share these terms.", "rates": "Transition-state theory from the free reactants over each saddle, with Eckart's tunnelling. That is in series with their meeting, as hard spheres 5 Å across, and with the products' parting, by detailed balance with such a meeting (or for a single product, with its falling apart at kT/h). They're forward rates, in the limit of high pressure, with any complex in a steady state. An error of 10 kJ/mol changes one eightfold at 300 °C. The shared entropies' error can be tenfold too, and isn't in the spread."}, "known_errors": ["Against measurements on small molecules, ωB97M-V missed three of our five marks. Its reaction enthalpies are off by 7 kJ/mol on average (8%) in 27 cases with no transition metal, which passed, and by 20 (24%) in 14 with one, which missed. Its 16 rates of abstraction are off threefold on average, which passed. Its 12 other rates are off twentyfold, and their changes between like cases by 106%, which missed. The worst are its only two of transition metals: Ti(NMe2)4 with NH3 is ten million times too slow, for no known reason, and Fe(CO)4 with H2, which changes spin, 20,000 times too fast. Its 20 activation energies are off by 7 kJ/mol (42%), which missed. In that order CCSD(T), which lacks that Ti case, is off by 6%, 16%, elevenfold, eightfold and 21%. Four more cases have no calculated rate. Nearly all the rates are of silanes and germanes, and none is of Mo, W, Ru, Rh or Ir, nor of an exchange between centres, a silylation, an addition to an oxo or a transfer of O.", "In 47 random cases with a rate, most of them small, a separate search from other random starts gave one over ten times higher in 1 (2%), by 300,000 times, and over ten times lower in 2.", "DFT refines only the potential's lowest saddle for a stage, unless that fails. "], "molecules": {"Mo((CH3)3CN)2Cl2": {"spin": "singlet", "reacting_bonds": ["C–H 1.10 Å, order 0.97"], "charges_e": ["Mo +0.70", "C -0.11"], "dipole_D": 4.98, "symmetry_number": 2}, "H": {"spin": "doublet", "dipole_D": 0.0, "symmetry_number": 1}, "Mo(CH3C(CH2)(CH3)N)((CH3)3CN)Cl2": {"spin": "doublet", "charges_e": ["Mo +0.70"], "dipole_D": 5.01, "symmetry_number": 1}, "H2": {"spin": "singlet", "reacting_bonds": ["H–H 0.76 Å, order 1.00"], "dipole_D": 0.0, "symmetry_number": 2}}, "reaction_enthalpy_at_298_K_kJ_mol": {"ωB97M-V": -2.5, "PW6B95-D3(BJ)": -5.7, "PBE0-D3(BJ)": -1.1, "r²SCAN-D4": -21.3, "range": "20.2 kJ/mol, of values near zero", "signs": "too near zero to tell"}, "of_which_zero_point_kJ_mol": -12.5, "reaction_entropy_at_298_K_J_mol_K": 29.7, "ωB97M-V_reaction_free_energy_at_1_bar_kJ_mol": {"100 °C": -13.7, "200 °C": -17.0, "300 °C": -20.4, "400 °C": -23.9}, "paths": [{"whole_spin": "doublet", "tries": 224, "path": "The lowest found. A lower one may exist.", "stages": [{"saddle_between": "the reactants' complex and the products' complex, by descents on the potential, whose saddle is like this one", "imaginary_mode_cm-1": "1328i", "enthalpy_over_the_free_reactants_at_298_K_kJ_mol": {"ωB97M-V": 42.0, "PW6B95-D3(BJ)": 32.6, "PBE0-D3(BJ)": 29.0, "r²SCAN-D4": 11.3, "range": "30.7 kJ/mol, 107% of their mean size", "signs": "agree"}, "of_which_zero_point_kJ_mol": -6.1, "entropy_at_298_K_J_mol_K": -91.2, "parting": ["C–H 1.41 Å, order 0.42"], "forming": ["H–H 0.92 Å, order 0.57"], "charge_on_the_first_reactants_atoms_e": 0.03, "spin_on_them": 0.62, "structure_Å": "Mo 0.00 0.00 0.00; C -0.01 -0.57 3.98; H 0.09 -1.43 5.09; H 0.76 0.19 4.18; H -1.04 -0.19 4.06; C 0.25 -1.44 2.75; C 1.66 -2.02 2.79; H 1.78 -2.68 3.66; H 2.41 -1.22 2.84; H 1.86 -2.61 1.88; C -0.82 -2.54 2.63; H -0.80 -3.19 3.52; H -0.63 -3.15 1.74; H -1.82 -2.09 2.54; N 0.15 -0.55 1.61; C 0.92 -3.53 -0.94; H 0.93 -4.53 -1.39; H 0.72 -3.64 0.13; H 1.91 -3.07 -1.07; C -0.15 -2.66 -1.61; C -1.56 -3.22 -1.36; H -1.65 -4.23 -1.80; H -2.32 -2.57 -1.82; H -1.77 -3.29 -0.28; C 0.12 -2.54 -3.12; H 1.11 -2.10 -3.30; H 0.08 -3.53 -3.60; H -0.64 -1.89 -3.59; N -0.10 -1.33 -1.06; Cl 1.93 1.11 -0.52; Cl -1.99 1.12 -0.14; H 0.17 -2.01 5.79"}], "lowest_complexes_found": [{"what": "the reactants' complex", "enthalpy_over_the_free_reactants_at_298_K_kJ_mol": {"ωB97M-V": 2.2, "PW6B95-D3(BJ)": -1.9, "PBE0-D3(BJ)": -2.5, "r²SCAN-D4": -4.9, "range": "7.1 kJ/mol, of values near zero", "signs": "differ"}, "entropy_at_298_K_J_mol_K": -65.5, "parting": ["C–H 1.10 Å, order 0.97"], "forming": ["H–H 3.19 Å, order 0.00"], "charge_on_the_first_reactants_atoms_e": -0.03, "spin_on_them": 0.07}]}], "rates": {"°C": [100, 200, 300, 400], "log10_rate_constant_cm3_per_molecule_and_s": {"ωB97M-V": [-16.5, -15.3, -14.5, -13.8], "PW6B95-D3(BJ)": [-15.2, -14.3, -13.6, -13.1], "PBE0-D3(BJ)": [-14.7, -13.9, -13.3, -12.8], "r²SCAN-D4": [-12.3, -11.9, -11.7, -11.5], "range": [4.2, 3.4, 2.8, 2.3]}, "ωB97M-V_log10_chance_per_collision": [-7.8, -6.7, -5.9, -5.3], "ωB97M-V_limited_at_300_°C_by": "a saddle", "ωB97M-V_tunnelling_factor_at_the_highest_saddle": [3.5, 2.1, 1.7, 1.5]}, "doubts": ["Some of these results are doubtful; see the notes after them."], "notes_on_the_results": {"doubts": ["In ωB97X-D3(BJ) Mo(CH3C(CH2)(CH3)N)((CH3)3CN)Cl2 has a doublet form at least 65 kJ/mol lower, in which a new C–N bond has formed, so it may not last."]}, "run_times": ["search over shapes, conformers and spins, with the learned potential OrbMol-v2, 2 runs (30 to 31 atoms): 95 to 108 s each on 16 vCPUs (Intel Xeon).", "ωB97X-D3(BJ) relaxations and vibrations, and single points in four functionals, in PySCF, 2 runs (30 to 31 atoms): 3,933 to 7,053 s each on 16 vCPUs (AMD EPYC).", "ωB97X-D3(BJ) relaxations and vibrations, and single points in four functionals, in PySCF, 2 runs (1 to 2 atoms): 3 to 8 s each on 4 vCPUs (AMD EPYC).", "search over shapes, conformers and spins, with the learned potential OrbMol-v2 (2 atoms): 12 s on 4 vCPUs (Intel Xeon).", "search for a reaction's path, with the learned potential OrbMol-v2, 2 runs (32 atoms): 701 to 1,274 s each on 16 vCPUs (AMD EPYC, Intel Xeon).", "ωB97X-D3(BJ) saddle search and vibrations, and single points in four functionals, in PySCF (32 atoms): 7,938 s on 16 vCPUs (AMD EPYC).", "ωB97X-D3(BJ) relaxation of a complex, its vibrations, and single points in four functionals, in PySCF (32 atoms): 8,089 s on 16 vCPUs (AMD EPYC)."]}